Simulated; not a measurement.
{"property": "wetting of a surface by a metal: the energies of its first pseudomorphic layers", "metal": "Zn", "substrate": "Al(111)", "series": ["Whole layers on Al(111), by the metal", "Whole layers of Zn, by the substrate"], "slab": "The slab was cut from the bulk crystal, and its lowest 2 atoms are held. Its cell has 8 atoms.", "method": "Plane-wave PAW DFT, with a dipole correction, a 17×17 k-mesh and 0.15 eV of Gaussian smearing, from which the energies are extrapolated to none. r²SCAN+rVV10 (cutoff 450 eV) chose the structures. PBEsol (420 eV), rev-vdW-DF2 (420 eV) and RPBE (420 eV) relaxed those again wherever they give a value, with no wider search. Each of these has its own lattice constant. In the DFT code each final energy had a search for lower electronic states with collinear spins, which doesn't try every magnetic order. There is no spin–orbit, zero-point or thermal term, and no vibrations were calculated. The free atom is in each method's lowest state, which needn't be the real atom's.", "search": "Each layer has one atom in the face's smallest cell. It was relaxed from each deep hollow of the best stack so far. Each method then relaxed the best again from a shifted start with no symmetry, while the other places may be saddles. The buried layer began as the first, with its atom and the substrate's top one swapped. The face's smallest cell allows nothing with a longer period, such as a slightly denser or looser layer, a dislocation, a ripple, or an alloy or antiferromagnetic order within a layer, any of which could lie lower. The clean face is unreconstructed too, which favours wetting where the real one reconstructs.", "definitions": "A layer's energy is the best stack's with it less the best without it, for each atom, over the unstrained bulk metal. If the first is negative, a whole layer is lower than large islands on this bare surface, so the metal wets it in equilibrium. If it's positive, this pseudomorphic layer alone doesn't wet.", "known_errors": "This method missed our own mark against measurements. In r²SCAN+rVV10 the first layer's sign gave the observed growth in 29 of 35 pairs, and wrongly said 'wets' in 1 and 'does not wet' in 5, while guessing that metals alone are wetted gets 29. Most of the latter misses are cobalt's. Real growth needn't be in equilibrium, and no nitride or carbide was among those pairs. On twelve of their own faces, metals' layers, which should be zero, were within 0.04 eV of it (about 1% of their cohesive energies). The smallest cell can hold a layer that isn't stable. Growing a stack layer by layer can miss a lower one. ", "layers'_energies_over_the_bulk_metal_eV": {"layer 1": {"r²SCAN+rVV10": 0.0, "PBEsol": -0.01, "rev-vdW-DF2": -0.03, "RPBE": -0.1}, "layer 2": {"r²SCAN+rVV10": 0.05, "PBEsol": 0.05, "rev-vdW-DF2": 0.03, "RPBE": 0.02}, "layer 3": {"r²SCAN+rVV10": 0.02, "PBEsol": 0.02, "rev-vdW-DF2": 0.01, "RPBE": 0.0}}, "agreement_on_the_sign": {"layer 1": "too close to tell, as a value is within 0.04 eV of zero", "layer 2": "too close to tell, as a value is within 0.04 eV of zero", "layer 3": "too close to tell, as a value is within 0.04 eV of zero"}, "first_layer's_change_of_the_surface_energy_J_per_m2": {"r²SCAN+rVV10": 0.01, "PBEsol": -0.03, "rev-vdW-DF2": -0.07, "RPBE": -0.22}, "first_layer's_binding_against_free_atoms_eV": {"r²SCAN+rVV10": 1.68, "PBEsol": 1.59, "rev-vdW-DF2": 1.14, "RPBE": 0.84}, "first_layer_buried_under_the_substrate's_top_layer_over_lying_on_it_eV": {"r²SCAN+rVV10": 0.07, "PBEsol": 0.06, "rev-vdW-DF2": 0.07, "RPBE": 0.14}, "free_atom's_unpaired_electrons": {"r²SCAN+rVV10": 0.0, "PBEsol": 0.0, "rev-vdW-DF2": 0.0, "RPBE": 0.0}, "bulk_metal_cohesive_energy_eV": {"r²SCAN+rVV10": 1.69, "PBEsol": 1.58, "rev-vdW-DF2": 1.1, "RPBE": 0.74}, "in_r²SCAN+rVV10": {"surface_cell_ang": [[2.821, 0.0], [1.41, 2.443]], "bulk_metal": "hcp, with a = 2.594 Å and c = 4.880 Å", "principal_strains_of_the_layers_percent": {"against its own hcp (0001)": [8.7, 8.7], "against fcc (111) at the same volume per atom": [3.7, 3.7]}, "clean_slab": {"work_function_eV": 4.18}, "with 1 layer": {"neighbours_beneath_from_the_first_layer_up": ["3 Al at 2.77 Å, and straight above Al at a depth of 6.84 Å"], "top_layer's_other_places_over_this_one_eV": {"3 Al at 2.80 Å, and straight above Al at a depth of 4.59 Å": 0.06}, "Hirshfeld_moments_from_the_first_layer_up_muB": [0.0], "work_function_eV": 4.4, "atoms_ang": ["Al 1.410 0.814 2.000", "Al 2.821 1.629 4.303", "Al 0.000 0.001 6.604", "Al 1.410 0.815 8.917", "Al 2.821 1.630 11.222", "Al 0.000 0.002 13.535", "Al 1.410 0.817 15.837", "Al 2.821 1.631 18.141", "Zn 4.232 2.446 20.377"]}, "with 2 layers": {"neighbours_beneath_from_the_first_layer_up": ["3 Al at 2.75 Å, and straight above Al at a depth of 6.81 Å", "3 Zn at 2.73 Å, and straight above Al at a depth of 6.70 Å"], "top_layer's_other_places_over_this_one_eV": {"3 Zn at 2.72 Å, and straight above Al at a depth of 4.39 Å": 0.0}, "Hirshfeld_moments_from_the_first_layer_up_muB": [0.0, 0.0], "work_function_eV": 4.46, "atoms_ang": ["Al 1.410 0.814 2.000", "Al 2.821 1.629 4.303", "Al 0.000 0.000 6.602", "Al 1.410 0.815 8.911", "Al 2.821 1.629 11.215", "Al 0.000 0.001 13.522", "Al 1.410 0.815 15.827", "Al 2.821 1.630 18.115", "Zn 4.232 2.444 20.330", "Zn 5.642 3.259 22.524"]}, "with 3 layers": {"neighbours_beneath_from_the_first_layer_up": ["3 Al at 2.74 Å, and straight above Al at a depth of 6.80 Å", "3 Zn at 2.69 Å, and straight above Al at a depth of 6.63 Å", "3 Zn at 2.72 Å, and straight above Zn at a depth of 4.32 Å"], "top_layer's_other_places_over_this_one_eV": {"3 Zn at 2.73 Å, and straight above Al at a depth of 6.55 Å": 0.02}, "Hirshfeld_moments_from_the_first_layer_up_muB": [0.0, 0.0, 0.0], "work_function_eV": 4.46, "atoms_ang": ["Al 1.410 0.814 2.000", "Al 2.821 1.629 4.303", "Al 0.000 0.000 6.599", "Al 1.410 0.814 8.906", "Al 2.821 1.628 11.211", "Al 0.000 -0.002 13.511", "Al 1.410 0.812 15.815", "Al 2.821 1.626 18.102", "Zn 4.232 2.440 20.310", "Zn 5.642 3.254 22.449", "Zn 8.463 4.883 24.630"]}, "with the buried layer": {"top_atoms_ang": ["Al 0.000 -0.002 13.538", "Al 1.410 0.812 15.840", "Zn 2.821 1.626 18.057", "Al 4.232 2.440 20.319"]}}, "run_times": ["r²SCAN+rVV10 relaxation of a bulk metal in the DFT code, 2 runs (1 to 2 atoms): 7 to 10 s each on 8 vCPUs (AMD EPYC).", "r²SCAN+rVV10 relaxation of a clean slab (8 atoms): 24 s on 16 vCPUs (AMD EPYC).", "r²SCAN+rVV10 relaxation of whole layers, with the search for lower states, in the DFT code, 8 runs (9 to 11 atoms): 51 to 106 s each on 8 vCPUs (AMD EPYC, Intel Xeon).", "r²SCAN+rVV10 relaxation of whole layers from a shifted start, with no symmetry, in the DFT code, 4 runs (9 to 11 atoms): 23 to 39 s each on 8 vCPUs (AMD EPYC).", "PBEsol relaxation of a bulk metal in the DFT code, 2 runs (1 to 2 atoms): 5 to 8 s each on 8 vCPUs (AMD EPYC).", "PBEsol relaxation of a clean slab (8 atoms): 3 s on 16 vCPUs (AMD EPYC).", "PBEsol relaxation of whole layers, with the search for lower states, in the DFT code, 4 runs (9 to 11 atoms): 44 to 82 s each on 8 vCPUs (AMD EPYC).", "PBEsol relaxation of whole layers from a shifted start, with no symmetry, in the DFT code, 4 runs (9 to 11 atoms): 16 to 27 s each on 8 vCPUs (AMD EPYC).", "rev-vdW-DF2 relaxation of a bulk metal in the DFT code, 2 runs (1 to 2 atoms): 6 to 12 s each on 8 vCPUs (AMD EPYC).", "rev-vdW-DF2 relaxation of a clean slab (8 atoms): 5 s on 16 vCPUs (AMD EPYC).", "rev-vdW-DF2 relaxation of whole layers, with the search for lower states, in the DFT code, 4 runs (9 to 11 atoms): 41 to 79 s each on 8 vCPUs (AMD EPYC).", "rev-vdW-DF2 relaxation of whole layers from a shifted start, with no symmetry, in the DFT code, 4 runs (9 to 11 atoms): 20 to 54 s each on 8 vCPUs (AMD EPYC, Intel Xeon).", "RPBE relaxation of a bulk metal in the DFT code, 2 runs (1 to 2 atoms): 6 to 8 s each on 8 vCPUs (AMD EPYC).", "RPBE relaxation of a clean slab (8 atoms): 4 s on 16 vCPUs (AMD EPYC).", "RPBE relaxation of whole layers, with the search for lower states, in the DFT code, 4 runs (9 to 11 atoms): 28 to 81 s each on 8 vCPUs (AMD EPYC).", "RPBE relaxation of whole layers from a shifted start, with no symmetry, in the DFT code, 4 runs (9 to 11 atoms): 18 to 46 s each on 8 vCPUs (AMD EPYC).", "r²SCAN+rVV10 single point of a clean slab, with the search for lower states, in the DFT code (8 atoms): 26 s on 16 vCPUs (AMD EPYC).", "r²SCAN+rVV10 states of a free atom in the DFT code (1 atoms): 23 s on 8 vCPUs (AMD EPYC).", "PBEsol single point of a clean slab, with the search for lower states, in the DFT code (8 atoms): 18 s on 16 vCPUs (AMD EPYC).", "PBEsol states of a free atom in the DFT code (1 atoms): 11 s on 8 vCPUs (AMD EPYC).", "rev-vdW-DF2 single point of a clean slab, with the search for lower states, in the DFT code (8 atoms): 20 s on 16 vCPUs (AMD EPYC).", "rev-vdW-DF2 states of a free atom in the DFT code (1 atoms): 14 s on 8 vCPUs (AMD EPYC).", "RPBE single point of a clean slab, with the search for lower states, in the DFT code (8 atoms): 19 s on 16 vCPUs (AMD EPYC).", "RPBE states of a free atom in the DFT code (1 atoms): 7 s on 8 vCPUs (AMD EPYC)."]}